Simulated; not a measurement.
{"what": "One Ar atom of 50 eV hits bare Si(100), with buckled dimers (p(2×2)), along the normal, as an ion from a plasma would", "aimed_at": "a point 0.1 Å from the middle of the widest gap between the top atoms", "series": "Other records change one of the energy, the projectile, the angle, the aim and the surface.", "method": "Born–Oppenheimer dynamics on r²SCAN forces from plane-wave PAW DFT in VASP, at a cutoff of 400 eV, with the PAW files Si_GW, H_GW and Ar_GW, the Γ point, Gaussian smearing of 0.08 eV and no dipole correction. Our script moved the atoms by velocity Verlet, with a varying time step. The slab was relaxed in r²SCAN, to forces of 0.04 eV/Å, and starts at rest, with no thermal or zero-point motion. The Ar arrives as a neutral atom with 50 eV far from the surface, and stands for an ion that has been neutralised on its way in. The atoms at the slab's back are on weak springs, with friction and a mass of at least 16 daltons, so that they take up the shock as a deep solid would. Atoms over 6.1 Å to the side of the first contact have a weaker friction, which takes up what would have spread sideways, unless the projectile has touched them or they're off their sites. Spin-polarised states are tried as atoms come loose. They're also tried every 70 steps while a bond is broken. If a trial's state is lower, and the atom or group that gains the moment is loose, that gets the difference back as motion, having been pulled back by too high a state. Otherwise the difference is lost. Whatever comes clear of the slab is taken out of the cell, and its energy is corrected for the rest of its way by calculating it and the slab apart. The run ends 60 fs after the last atom had 1 eV or was on its way out, or at a limit of time or steps. It goes on for up to 510 fs after the hardest collision while a halogen, or a projectile heavier than He, is driven in and most of the energy is potential, since it may then rebound. If a bond has changed, an atom other than H is over 2 Å from its place, or the slab has gained or lost an atom, it's then relaxed with its back held, which is a sudden quench.", "surface": "The slab was cut from the bulk crystal, with 7 atomic layers and an H-capped back. The lowest 2 layers and their H are held. The p(2×2) buckling stands in for the real face's closely related c(4×2). For this impact it was repeated sideways, to 2 times the area and thickened by 2.7 Å of its crystal. The cell is Si₁₄₄H₃₂, over 236 Å², and 11.9 Å thick. Here only 64 atoms count as its back, and the rest are free.", "known_errors": "This is one trajectory, and no yield or mean. The first collision changes smoothly with the aim and the energy, but what leaves and what damage stays can change wholly with a shift of a few tenths of an Å, as a real surface's vibrations would bring. The surface is undamaged, where one under a plasma is soon disordered. The electrons stay in their ground state, so an ion's neutralisation energy and any heating of the electrons are left out. Along the part of its path that lies no more than 1 Å outside the slab, Lindhard and Scharff's formula puts the projectile's loss to them at 1.7 eV (3% of its energy), which is only a rough guide for so slow an atom. The usual cells' sizes and frictions were tested with the learned potential NEP89 and a ZBL repulsion, on 780 impacts of Ar at 25 to 75 eV on 13 surfaces, against cells of about 800 to 1,500 atoms, which for the amorphous ones were wider but no deeper. The projectile's fate was the same in 97%, and the energy that it kept differed by a mean 0.4% of the impact's. Where either cell lost an atom off its top, both lost as many in about 70%. The counts of broken bonds differed by 28% of their mean. This sort of impact hasn't been checked against measurements.", "depths": "Depths count down from the host's top, which is the highest atom of its own elements in the slab at rest, outside any loose molecule, and are negative above that. Bonds are judged by distance.", "first_atoms_near_the_line_of_flight_in_r²SCAN": [{"atom": "Si", "depth_Å": 1.45, "off_the_line_by_Å": 2.0, "bonded_to": "4 Si", "its_shortest_bond_Å": 2.33}, {"atom": "Si", "depth_Å": 2.67, "off_the_line_by_Å": 0.1, "bonded_to": "4 Si", "its_shortest_bond_Å": 2.38}, {"atom": "Si", "depth_Å": 4.08, "off_the_line_by_Å": 1.83, "bonded_to": "4 Si", "its_shortest_bond_Å": 2.37}, {"atom": "Si", "depth_Å": 6.91, "off_the_line_by_Å": 1.85, "bonded_to": "4 Si", "its_shortest_bond_Å": 2.34}], "outcome_in_r²SCAN": "The Ar is reflected, and keeps 1.21 eV (2.4% of its energy). Knocked out through the back: Si. The impact reaches the slab's back, so the slab wasn't relaxed.", "the_trajectory_in_r²SCAN": {"fs": 690, "steps": 309, "the_projectile's_greatest_depth_Å": 3.8, "its_closest_approaches_Å": {"Si": 1.37}, "falls_to_a_lower_electronic_state": ["0.16 eV at 64 fs"], "what_came_clear": [{"what": "Si", "through": "the back", "clear_after_fs": 104, "from_depths_Å": [8.3], "kinetic_energy_far_away_eV": 25.72, "degrees_from_the_normal": 5, "cost_of_the_rest_of_its_way_when_taken_out_eV": 0.08}, {"what": "Ar", "through": "the top", "clear_after_fs": 630, "kinetic_energy_far_away_eV": 1.21, "degrees_from_the_normal": 8, "turned_by_degrees": 172, "cost_of_the_rest_of_its_way_when_taken_out_eV": 0.03}], "greatest_kinetic_energy_of_one_of_the_slab's_atoms_eV": {"Si": {"in_the_trajectory": 36.97, "from_a_head-on_collision_of_two_free_atoms": 48.48}}, "where_the_energy_is_at_the_end_eV": {"the_motion_of_all_that_left": 26.93, "the_motion_of_all_that_stayed": 1.96, "potential_energy": 10.02, "taken_up_by_friction": 11.13, "lost_in_changes_of_electronic_state": 0.16, "lost_by_the_total's_error": -0.22}, "some_steps": {"columns": ["fs", "the projectile's depth, Å", "its kinetic energy, eV", "its nearest atom, Å", "the slab's kinetic energy, eV", "the potential energy, eV"], "rows": [[0.8, -2.17, 50.03, "Si 3.79", 0.0, -0.02], [5.0, -1.52, 49.98, "Si 3.46", 0.0, 0.05], [9.2, -0.87, 49.68, "Si 3.06", 0.0, 0.38], [13.4, -0.22, 48.51, "Si 2.61", 0.01, 1.57], [17.7, 0.43, 44.85, "Si 2.26", 0.09, 5.16], [22.3, 1.07, 36.45, "Si 1.66", 0.89, 12.72], [26.6, 1.55, 13.54, "Si 1.37", 12.55, 24.2], [29.8, 1.74, 3.51, "Si 1.58", 31.15, 15.35], [177.4, 3.76, 0.19, "Si 2.69", 5.56, 14.43], [345.4, 2.4, 0.06, "Si 2.75", 3.59, 12.62], [495.4, 0.57, 0.88, "Si 3.11", 2.72, 11.12], [609.4, -1.95, 1.24, "Si 3.82", 2.11, 10.42], [651.4, null, null, null, 2.11, 10.14]]}}, "the_hardest_collision": {"about": "The step with the greatest force on the projectile, before anything had left. Its potential energy counts from the slab at rest and the projectile far away, and is a single point in each method on r²SCAN's structures. ", "fs": 26.6, "depth_Å": 1.55, "nearest_atom": "Si", "distance_Å": 1.37, "r²SCAN_force_eV_per_Å": 71.1, "the_projectile's_kinetic_energy_eV": 13.54, "potential_energy_eV": {"r²SCAN": 24.2, "r²SCAN+rVV10": 24.02, "PBEsol": 23.04, "RPBE": 24.68}, "the_methods'_spread": "1.64 eV, which is 3% of the impact's energy", "potential_energy_in_tests_eV": {"r²SCAN with more k-points": 24.53}}, "starting_structure": {"about": "36 atoms at and beneath the first contact, relaxed in r²SCAN. All places are in Cartesian Å, with x and y from the aim, and z from the host's top. The line of flight crosses x = y = 0 at z = -0.01.", "cell": [[10.872, 10.872, 0.0], [-10.872, 10.872, 0.0], [0.0, 0.0, 25.9]], "r²SCAN_gap_on_these_k-points_eV": 0.43, "atoms": ["Si -3.27 0.42 0.00", "Si 2.17 -5.02 0.00", "Si 3.07 -0.48 -0.01", "Si 4.63 -2.05 -0.70", "Si -0.80 3.39 -0.71", "Si 0.61 -3.46 -0.71", "Si -4.83 1.98 -0.71", "Si -1.60 1.33 -1.43", "Si 3.83 -4.11 -1.43", "Si -4.18 -1.24 -1.43", "Si 1.26 4.20 -1.44", "Si 1.42 -1.40 -1.45", "Si 3.99 1.17 -1.45", "Si -1.45 -4.27 -1.45", "Si -4.01 4.04 -1.45", "Si -2.81 -2.75 -2.67", "Si -0.09 -0.04 -2.67", "Si 2.62 2.69 -2.68", "Si 2.63 -2.76 -2.98", "Si -2.80 2.68 -2.98", "Si 5.35 -0.04 -2.98", "Si -0.09 5.40 -2.98", "Si -0.09 -5.47 -2.98", "Si -5.53 -0.04 -2.98", "Si 1.25 1.34 -4.08", "Si -1.43 -1.42 -4.08", "Si 3.97 -1.37 -4.31", "Si -1.47 4.06 -4.31", "Si 1.29 -4.13 -4.31", "Si -4.15 1.30 -4.31", "Si 2.57 0.02 -5.55", "Si -0.07 2.66 -5.55", "Si -0.11 -2.74 -5.55", "Si -2.75 -0.09 -5.55", "Si -1.43 1.30 -6.90", "Si 1.25 -1.37 -6.91"]}, "run_times": ["r²SCAN relaxation in VASP (176 atoms): 1,310 s on 32 vCPUs (Intel Xeon).", "single points of a free atom or molecule in VASP, in several spin states (r²SCAN), 2 runs (1 atoms): 32 to 36 s each on 16 vCPUs (AMD EPYC, Intel Xeon).", "a leg of a r²SCAN trajectory in VASP, 7 runs (177 atoms): 5,624 to 7,420 s each on 32 vCPUs (AMD EPYC, Intel Xeon).", "single points in VASP (r²SCAN, r²SCAN+rVV10, PBEsol, RPBE), 2 runs (176 to 177 atoms): 286 to 460 s each on 32 vCPUs (AMD EPYC).", "single points of a free atom or molecule in VASP, in several spin states (r²SCAN, r²SCAN+rVV10, PBEsol, RPBE) (1 atoms): 54 s on 16 vCPUs (AMD EPYC).", "r²SCAN single point in VASP, with Bader's charges by critic2 (176 atoms): 283 s on 32 vCPUs (AMD EPYC).", "single point in VASP (r²SCAN), 2 runs (176 to 177 atoms): 540 to 721 s each on 32 vCPUs (AMD EPYC, Intel Xeon)."]}